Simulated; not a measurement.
{"material": "Imm2 SrSi₆N₈(100) on Pm-3m BaZrO₃(100)", "family": "junctions of semiconductors and insulators", "design": {"substrate": "BaZrO3", "film": "SrSi6N8", "fit": 1}, "method": "One abrupt interface between two stoichiometric slabs in vacuum, at 0 K, with the film strained to the substrate. Indices are on the axes of each space group's standard setting. Each crystal was relaxed beforehand in r²SCAN+rVV10 in VASP. The learned potential PET-MAD ranked its faces and endings, and with D3 chose the arrangement, and but for magnetic metals and some other magnets set the film's thinning and inner displacements and each slab's far face, which DFT holds as they are. r²SCAN+rVV10 in our DFT code (PAW, 480 eV, dipole correction) relaxed up to 6 Å on each side of the interface, and the same atoms of each slab alone, for up to three pairs of endings. The values are those of the pair with the highest work of separation less the cost of its two cuts, which is the potential's less what the bare slabs gain in DFT. Band edges are those of the unstrained bulk crystals in HSE06, plus any spin–orbit shift from r²SCAN in VASP, lined up by the atoms' potentials in each slab's middle, and followed to the interface along any field there.", "check_against_measurements": {"summary": "The valence offsets were compared with published measurements on 103 pairs, whatever face was measured, and the conduction offsets on 40, many of them derived from measured gaps. They were 0.91 and 0.93 eV off (root mean square). Half of the valence offsets were within 0.38 eV, but 19 missed by over 1 eV, and the worst by 3.9 eV. Sorted afterwards, those with a face that is said to be made neutral by a partly filled plane, or with a warning of a field, did no better than predicting no change, and those with a gap of over 6 eV were about 1.2 eV off. The work and the dipole are unchecked. About a fifth of the library was added after this comparison: most of its magnets, ordered alloys and semimetals, every crystal of over 24 atoms, and those with Pr, Nd or a noble gas.", "properties": {"valence offset": {"bar": "missed, with a mean error in a change of 0.92 eV, against a bar of 0.35 and 1.76 for predicting no change", "least_change_taken_as_resolved": "0.95 eV"}, "conduction offset": {"bar": "missed, with a mean error in a change of 0.70 eV, against a bar of 0.35 and 1.42 for predicting no change", "least_change_taken_as_resolved": "0.95 eV"}}}, "known_limit": "Our DFT code often warns that a k-mesh, which is shifted off Γ, lacks the crystal's symmetry. For 107 bulk crystals with that warning, the HSE06 gaps were within 0.1 eV of VASP's. Its effect on the slabs is untested.", "warnings": ["Nothing tests how far the two crystals would react in time, or whether this interface could be grown. Other faces, endings or oxygen contents can give very different values."], "caution": "Some of these results are doubtful; see the notes after them.", "substrate": {"formula": "BaZrO3", "space_group": "Pm-3m", "lattice_lengths_A": [4.195, 4.195, 4.195], "face": "(100)", "cells_in_the_ending": 1, "outer_planes_before_relaxing": "ZrO₂, BaO at 2.1 Å", "on_the_relaxed_bare_face": "each element's outermost atom lies at a depth of 0.0 Å for O, 0.0 Å for Zr and 1.9 Å for Ba", "hse06_gap_eV": 4.68, "r2scan_rvv10_gap_without_spin_orbit_coupling_eV": 3.74, "spin_orbit_coupling_included": true, "bare_ionisation_energy_eV": 6.44, "bare_electron_affinity_eV": 1.76}, "film": {"formula": "SrSi6N8", "space_group": "Imm2", "lattice_lengths_A": [7.863, 9.268, 4.807], "face": "(100)", "cells_in_the_ending": 1, "outer_planes_before_relaxing": "N, Si₂N₂ at 0.8 Å, SrSi₂N₂ at 2.3 Å (the cut goes through a plane of Si₂N₃, and leaves it partly filled, with N)", "on_the_relaxed_bare_face": "each element's outermost atom lies at a depth of 0.0 Å for N, 0.8 Å for Si and 2.4 Å for Sr", "note": "The lattice lengths are the unstrained crystal's, and the bare levels the strained film's.", "hse06_gap_eV": 4.44, "r2scan_rvv10_gap_without_spin_orbit_coupling_eV": 3.67, "spin_orbit_coupling_included": true, "bare_ionisation_energy_eV": 7.45, "bare_electron_affinity_eV": 3.0}, "fit": "2 cells of SrSi₆N₈(100) on 5 of BaZrO₃(100), with [001] along [012], in 88.0 Å² and 275 atoms; the film is strained by +1.2% and −2.4% in the plane and +0.5% along its normal", "values": {"valence_offset_eV": 0.6, "conduction_offset_eV": 0.36, "work_of_separation_J_per_m2": 1.9, "shortest_distance_across_A": 1.62, "interface_dipole_eV": 1.6, "alignment": "staggered (type II), with the lower conduction edge in BaZrO₃ and the higher valence edge in SrSi₆N₈"}, "standard_errors": {}, "definitions": {"valence_offset_eV": "The film's valence edge less the substrate's.", "conduction_offset_eV": "The film's conduction edge less the substrate's.", "work_of_separation_J_per_m2": "The energy to part the interface into two relaxed slabs, with the film still strained.", "shortest_distance_across_A": "The shortest distance between an atom of the substrate and one of the film.", "interface_dipole_eV": "How far joining raises the film's levels against the substrate's, from where a common vacuum level puts them."}, "search": ["the learned potential PET-MAD, with D3's dispersion, relaxed 32 placings of 2 pairs of endings, and has a work of separation of 1.97 J/m² for this one", "BaZrO₃ ends, before relaxing and in one cell of its face, in ZrO₂, BaO at 2.1 Å", "SrSi₆N₈ ends, before relaxing and in one cell of its face, in N, Si₂N₂ at 0.8 Å, SrSi₂N₂ at 2.3 Å (the cut goes through a plane of Si₂N₃, and leaves it partly filled, with N)"], "other_endings": ["in the same DFT with BaZrO₃ ending in BaO, ZrO₂ at 2.1 Å, which ranks 0.52 J/m² behind: valence offset +1.35 eV, conduction offset +1.11 eV, dipole +3.93 eV and work of separation 1.38 J/m², with a bare ionisation energy of 4.86 eV for BaZrO₃ and Si–O nearest across (its joined cell's furthest atom, of O, moved 3.65 Å; less sure, for a rearranged joined cell and the start of a reaction or of mixing)"], "bonding": "shortest distance across 1.62 Å (Si–O, the film's atom first); contacts within 1.17 times their covalent radii and 0.7 Å of both atoms' shortest: Si–O 3.4 per nm² at 1.62–1.66 Å, N–Zr 8.0 per nm² at 2.19–2.67 Å, Si–Zr 1.1 per nm² at 2.93 Å", "structure": {"cell_A": [[4.195, 8.389, 0.0], [-8.389, 4.195, 0.0], [0.0, 0.0, 53.76]], "symbols": "Ba O Zr O O Ba O Zr O O Ba O Zr O O Ba O Zr O O Ba O Zr O O Ba O Zr O O Ba O Zr O O Ba O Zr O O Ba O Zr O O Ba O Zr O O Ba O Zr O O Ba O Zr O O Ba O Zr O O Ba O Zr O O Ba O Zr O O Ba O Zr O O Ba O Zr O O Ba O Zr O O Ba O Zr O O Ba O Zr O O Ba O Zr O O Ba O Zr O O Ba O Zr O O Ba O Zr O O Ba O Zr O O N Si Si N N Sr Si Si N N N N Si Si N N Si Si N N Sr Si Si N N N N Si Si N N Si Si N N Sr Si Si N N N N Si Si N N Si Si N N Sr Si Si N N N N Si Si N N Si Si N N Sr Si Si N N N N Si Si N N Si Si N N Sr Si Si N N N N Si Si N N Si Si N N Sr Si Si N N N N Si Si N N Si Si N N Sr Si Si N N N N Si Si N N Si Si N N Sr Si Si N N N N Si Si N N Si Si N N Sr Si Si N N N N Si Si N", "substrate_atoms": 125, "positions_from_the_learned_potential_A": [[-4.19, 4.2, 6.74], [-2.11, 6.29, 6.59], [-2.1, 6.29, 8.64], [-4.2, 6.29, 8.66], [-2.1, 4.19, 8.66], [-4.19, 4.19, 10.81], [-2.1, 6.29, 10.79], [-2.1, 6.29, 12.88], [-4.19, 6.29, 12.88], [-2.1, 4.19, 12.88], [-4.19, 4.19, 14.97], [-2.1, 6.29, 14.97], [-2.1, 6.29, 17.07], [-4.19, 6.29, 17.07], [-2.1, 4.19, 17.07], [-4.19, 4.19, 19.17], [-2.1, 6.29, 19.17], [-2.08, 6.32, 21.28], [-4.17, 6.31, 21.27], [-2.11, 4.2, 21.31], [-4.25, 4.2, 23.3], [-2.0, 6.58, 23.46], [-2.12, 6.39, 25.6], [-4.11, 6.23, 25.11], [-1.97, 2.82, 27.13], [-4.19, 8.39, 6.74], [-2.11, 10.48, 6.59], [-2.1, 10.49, 8.64], [-4.2, 10.48, 8.66], [-2.1, 8.39, 8.66], [-4.19, 8.39, 10.81], [-2.1, 10.49, 10.79], [-2.1, 10.49, 12.88], [-4.19, 10.49, 12.88], [-2.1, 8.39, 12.88], [-4.19, 8.39, 14.97], [-2.1, 10.49, 14.97], [-2.1, 10.49, 17.07], [-4.19, 10.49, 17.07], [-2.1, 8.39, 17.07], [-4.19, 8.39, 19.17], [-2.1, 10.49, 19.17], [-2.11, 10.48, 21.31], [-4.22, 10.5, 21.29], [-2.08, 8.39, 21.18], [-4.15, 8.41, 23.34], [-2.2, 10.37, 23.38], [-1.54, 10.92, 26.03], [2.87, 5.85, 26.96], [-0.46, 7.47, 26.41], [-8.38, 4.2, 6.74], [-6.3, 6.29, 6.59], [-6.29, 6.29, 8.64], [-0.0, 2.09, 8.66], [-6.29, 4.19, 8.66], [-4.19, 12.58, 10.81], [-6.29, 6.29, 10.79], [-6.29, 6.29, 12.88], [-0.0, 2.1, 12.88], [-6.29, 4.19, 12.88], [0.0, 0.0, 14.97], [-6.29, 6.29, 14.97], [-6.29, 6.29, 17.07], [-0.0, 2.1, 17.07], [-6.29, 4.19, 17.07], [0.0, 0.0, 19.17], [-6.29, 6.29, 19.17], [-6.27, 6.28, 21.22], [0.01, 2.05, 21.17], [-6.25, 4.18, 21.25], [-4.08, 12.5, 23.4], [-6.31, 6.24, 23.28], [-6.23, 6.43, 25.31], [0.08, 2.03, 25.33], [-6.35, 4.25, 25.19], [0.01, 4.2, 6.74], [2.09, 6.29, 6.59], [2.1, 6.29, 8.64], [-0.0, 6.29, 8.66], [2.1, 4.19, 8.66], [0.0, 4.19, 10.81], [2.1, 6.29, 10.79], [2.1, 6.29, 12.88], [0.0, 6.29, 12.88], [2.1, 4.19, 12.88], [-0.0, 4.19, 14.97], [2.1, 6.29, 14.97], [2.1, 6.29, 17.07], [0.0, 6.29, 17.07], [2.1, 4.19, 17.07], [-0.0, 4.19, 19.17], [2.1, 6.29, 19.17], [2.08, 6.3, 21.27], [-0.01, 6.26, 21.2], [-6.28, 8.39, 21.25], [0.02, 4.04, 23.16], [1.91, 6.33, 23.41], [1.5, 6.11, 25.42], [-0.38, 5.32, 25.27], [-6.24, 8.41, 24.99], [0.01, 8.39, 6.74], [-2.11, 2.09, 6.59], [-2.1, 2.1, 8.64], [-0.0, 10.48, 8.66], [2.1, 8.39, 8.66], [0.0, 8.39, 10.81], [-2.1, 2.1, 10.79], [-2.1, 2.1, 12.88], [0.0, 10.49, 12.88], [2.1, 8.39, 12.88], [-0.0, 8.39, 14.97], [-2.1, 2.1, 14.97], [-2.1, 2.1, 17.07], [0.0, 10.49, 17.07], [2.1, 8.39, 17.07], [-0.0, 8.39, 19.17], [-2.1, 2.1, 19.17], [-2.09, 2.08, 21.25], [0.01, 10.47, 21.31], [2.05, 8.39, 21.26], [-0.03, 8.51, 23.27], [-1.93, 2.1, 23.36], [-1.96, 1.73, 25.39], [-4.0, 2.19, 25.06], [2.1, 8.17, 25.34], [-4.8, 4.34, 47.17], [-3.61, 9.63, 46.36], [-1.27, 8.45, 46.37], [-3.7, 11.26, 46.34], [0.08, 9.38, 46.34], [1.66, 6.75, 44.68], [-0.34, 10.39, 45.03], [-2.64, 11.54, 45.03], [-3.37, 3.28, 44.94], [-6.51, 4.84, 44.94], [-0.12, 9.57, 43.48], [-3.43, 11.21, 43.48], [-1.19, 8.21, 43.33], [-3.87, 9.55, 43.33], [2.6, 8.66, 43.32], [-4.77, 4.39, 42.66], [1.36, 9.57, 42.6], [4.07, 8.2, 42.6], [-2.36, 2.83, 42.44], [-7.46, 5.38, 42.44], [-1.53, 10.91, 40.99], [2.75, 6.27, 40.99], [0.62, 7.35, 40.99], [-4.46, 11.73, 40.99], [0.91, 9.05, 40.99], [-7.45, 5.37, 39.55], [-2.38, 2.84, 39.55], [4.06, 8.22, 39.38], [1.39, 9.56, 39.38], [-4.76, 4.42, 39.35], [2.59, 8.62, 38.68], [-3.86, 9.56, 38.65], [-1.19, 8.22, 38.65], [-3.43, 11.23, 38.48], [-0.11, 9.56, 38.48], [1.61, 6.72, 37.04], [-0.4, 10.47, 37.04], [-2.53, 11.55, 37.04], [-3.41, 3.34, 37.04], [-6.43, 4.86, 37.04], [-0.11, 9.56, 35.6], [-3.43, 11.23, 35.6], [-1.19, 8.22, 35.43], [-3.86, 9.56, 35.43], [2.58, 8.62, 35.4], [-4.75, 4.43, 34.73], [1.39, 9.56, 34.7], [4.05, 8.22, 34.7], [-2.38, 2.84, 34.53], [-7.45, 5.37, 34.53], [-1.53, 10.91, 33.09], [2.75, 6.27, 33.09], [0.62, 7.35, 33.09], [-4.46, 11.73, 33.09], [0.91, 9.05, 33.09], [-7.46, 5.36, 31.66], [-2.38, 2.84, 31.68], [4.05, 8.21, 31.49], [1.37, 9.57, 31.48], [-4.73, 4.47, 31.52], [2.6, 8.67, 30.74], [-3.9, 9.51, 30.72], [-1.2, 8.22, 30.71], [-3.51, 11.19, 30.58], [-0.11, 9.55, 30.6], [1.7, 6.64, 29.36], [-0.41, 10.54, 29.21], [-2.52, 11.48, 29.19], [-3.32, 3.32, 29.3], [-6.47, 4.81, 29.24], [-0.37, 9.81, 27.7], [-3.16, 11.16, 27.66], [-1.24, 8.41, 27.52], [-3.99, 9.69, 27.49], [-4.64, 4.06, 27.13], [-2.7, 8.53, 47.17], [-5.71, 5.43, 46.36], [-3.37, 4.26, 46.37], [-5.8, 7.07, 46.34], [-2.02, 5.18, 46.34], [-0.44, 2.56, 44.68], [-2.44, 6.19, 45.03], [-4.74, 7.34, 45.03], [-1.27, 7.47, 44.94], [-4.41, 9.04, 44.94], [-2.22, 5.37, 43.48], [-5.53, 7.02, 43.48], [-3.29, 4.02, 43.33], [-5.96, 5.35, 43.33], [0.5, 4.46, 43.32], [-2.67, 8.59, 42.66], [-0.73, 5.37, 42.6], [1.97, 4.01, 42.6], [-0.27, 7.03, 42.44], [-5.37, 9.57, 42.44], [-3.63, 6.72, 40.99], [0.65, 2.08, 40.99], [-1.48, 3.16, 40.99], [-6.55, 7.53, 40.99], [-1.19, 4.86, 40.99], [-5.35, 9.56, 39.55], [-0.29, 7.03, 39.55], [1.96, 4.02, 39.38], [-0.71, 5.36, 39.38], [-2.66, 8.62, 39.35], [0.49, 4.43, 38.68], [-5.96, 5.36, 38.65], [-3.29, 4.03, 38.65], [-5.52, 7.03, 38.48], [-2.21, 5.37, 38.48], [-0.49, 2.52, 37.04], [-2.49, 6.27, 37.04], [-4.63, 7.35, 37.04], [-1.31, 7.53, 37.04], [-4.33, 9.05, 37.04], [-2.2, 5.37, 35.6], [-5.53, 7.03, 35.6], [-3.28, 4.02, 35.43], [-5.95, 5.36, 35.43], [0.49, 4.42, 35.4], [-2.66, 8.62, 34.73], [-0.71, 5.36, 34.7], [1.96, 4.03, 34.7], [-0.28, 7.03, 34.53], [-5.35, 9.56, 34.53], [-3.63, 6.72, 33.09], [0.65, 2.08, 33.09], [-1.48, 3.16, 33.09], [-6.55, 7.53, 33.09], [-1.19, 4.86, 33.09], [-5.39, 9.57, 31.62], [-0.26, 7.04, 31.61], [1.93, 4.01, 31.47], [-0.73, 5.38, 31.47], [-2.69, 8.59, 31.41], [0.47, 4.44, 30.73], [-5.94, 5.37, 30.82], [-3.26, 4.07, 30.83], [-5.58, 7.04, 30.54], [-2.21, 5.43, 30.57], [-0.42, 2.4, 29.26], [-2.53, 6.31, 29.07], [-4.74, 7.36, 29.03], [-1.34, 7.58, 29.08], [-4.42, 9.05, 29.09], [-2.32, 5.44, 27.62], [-5.67, 6.82, 27.63], [-3.02, 3.91, 27.71], [-5.53, 5.2, 27.91], [-2.77, 8.68, 26.65]], "relaxed_positions_A": [[-4.19, 4.2, 6.74], [-2.11, 6.29, 6.59], [-2.1, 6.29, 8.64], [-4.2, 6.29, 8.66], [-2.1, 4.19, 8.66], [-4.19, 4.19, 10.81], [-2.1, 6.29, 10.79], [-2.1, 6.29, 12.88], [-4.19, 6.29, 12.88], [-2.1, 4.19, 12.88], [-4.19, 4.19, 14.97], [-2.1, 6.29, 14.97], [-2.1, 6.29, 17.07], [-4.19, 6.29, 17.07], [-2.1, 4.19, 17.07], [-4.19, 4.19, 19.17], [-2.1, 6.29, 19.17], [-2.08, 6.32, 21.29], [-4.17, 6.31, 21.26], [-2.11, 4.2, 21.31], [-4.24, 4.22, 23.28], [-2.01, 6.6, 23.44], [-2.12, 6.41, 25.6], [-4.1, 6.22, 25.1], [-1.97, 2.82, 27.11], [-4.19, 8.39, 6.74], [-2.11, 10.48, 6.59], [-2.1, 10.49, 8.64], [-4.2, 10.48, 8.66], [-2.1, 8.39, 8.66], [-4.19, 8.39, 10.81], [-2.1, 10.49, 10.79], [-2.1, 10.49, 12.88], [-4.19, 10.49, 12.88], [-2.1, 8.39, 12.88], [-4.19, 8.39, 14.97], [-2.1, 10.49, 14.97], [-2.1, 10.49, 17.07], [-4.19, 10.49, 17.07], [-2.1, 8.39, 17.07], [-4.19, 8.39, 19.17], [-2.1, 10.49, 19.17], [-2.11, 10.48, 21.32], [-4.22, 10.51, 21.3], [-2.08, 8.4, 21.18], [-4.17, 8.41, 23.33], [-2.2, 10.37, 23.42], [-1.53, 10.92, 25.97], [2.88, 5.83, 26.94], [-0.43, 7.42, 26.44], [-8.38, 4.2, 6.74], [-6.3, 6.29, 6.59], [-6.29, 6.29, 8.64], [-0.0, 2.09, 8.66], [-6.29, 4.19, 8.66], [-4.19, 12.58, 10.81], [-6.29, 6.29, 10.79], [-6.29, 6.29, 12.88], [0.0, 2.1, 12.88], [-6.29, 4.19, 12.88], [0.0, 0.0, 14.97], [-6.29, 6.29, 14.97], [-6.29, 6.29, 17.07], [0.0, 2.1, 17.07], [-6.29, 4.19, 17.07], [0.0, 0.0, 19.17], [-6.29, 6.29, 19.17], [-6.27, 6.28, 21.22], [0.01, 2.05, 21.16], [-6.25, 4.18, 21.26], [-4.08, 12.51, 23.39], [-6.3, 6.25, 23.28], [-6.23, 6.43, 25.32], [0.08, 2.03, 25.31], [-6.36, 4.26, 25.21], [0.01, 4.2, 6.74], [2.09, 6.29, 6.59], [2.1, 6.29, 8.64], [-0.0, 6.29, 8.66], [2.1, 4.19, 8.66], [0.0, 4.19, 10.81], [2.1, 6.29, 10.79], [2.1, 6.29, 12.88], [0.0, 6.29, 12.88], [2.1, 4.19, 12.88], [0.0, 4.19, 14.97], [2.1, 6.29, 14.97], [2.1, 6.29, 17.07], [0.0, 6.29, 17.07], [2.1, 4.19, 17.07], [0.0, 4.19, 19.17], [2.1, 6.29, 19.17], [2.08, 6.3, 21.27], [-0.01, 6.27, 21.19], [-6.27, 8.39, 21.25], [0.03, 4.03, 23.15], [1.88, 6.31, 23.41], [1.48, 6.11, 25.42], [-0.42, 5.31, 25.25], [-6.26, 8.41, 24.99], [0.01, 8.39, 6.74], [-2.11, 2.09, 6.59], [-2.1, 2.1, 8.64], [-0.0, 10.48, 8.66], [2.1, 8.39, 8.66], [0.0, 8.39, 10.81], [-2.1, 2.1, 10.79], [-2.1, 2.1, 12.88], [0.0, 10.49, 12.88], [2.1, 8.39, 12.88], [0.0, 8.39, 14.97], [-2.1, 2.1, 14.97], [-2.1, 2.1, 17.07], [0.0, 10.49, 17.07], [2.1, 8.39, 17.07], [0.0, 8.39, 19.17], [-2.1, 2.1, 19.17], [-2.08, 2.08, 21.25], [0.0, 10.47, 21.32], [2.05, 8.39, 21.26], [-0.03, 8.51, 23.26], [-1.93, 2.1, 23.35], [-1.95, 1.72, 25.38], [-3.98, 2.21, 25.03], [2.11, 8.16, 25.32], [-4.8, 4.32, 47.16], [-3.62, 9.61, 46.35], [-1.28, 8.44, 46.36], [-3.71, 11.25, 46.33], [0.07, 9.36, 46.33], [1.66, 6.74, 44.67], [-0.35, 10.38, 45.02], [-2.65, 11.52, 45.02], [-3.37, 3.26, 44.93], [-6.51, 4.83, 44.93], [-0.13, 9.55, 43.47], [-3.43, 11.2, 43.47], [-1.19, 8.2, 43.32], [-3.87, 9.53, 43.32], [2.6, 8.64, 43.31], [-4.78, 4.38, 42.65], [1.36, 9.55, 42.59], [4.07, 8.19, 42.59], [-2.37, 2.82, 42.43], [-7.47, 5.36, 42.43], [-1.54, 10.9, 40.98], [2.74, 6.26, 40.98], [0.61, 7.34, 40.98], [-4.46, 11.72, 40.98], [0.91, 9.04, 40.98], [-7.45, 5.35, 39.54], [-2.39, 2.82, 39.54], [4.05, 8.21, 39.37], [1.38, 9.54, 39.37], [-4.76, 4.41, 39.34], [2.58, 8.61, 38.67], [-3.86, 9.54, 38.64], [-1.19, 8.21, 38.64], [-3.43, 11.21, 38.47], [-0.11, 9.55, 38.47], [1.61, 6.7, 37.03], [-0.4, 10.46, 37.03], [-2.53, 11.54, 37.03], [-3.41, 3.33, 37.03], [-6.43, 4.84, 37.03], [-0.11, 9.55, 35.59], [-3.44, 11.21, 35.59], [-1.19, 8.21, 35.41], [-3.86, 9.54, 35.42], [2.58, 8.61, 35.39], [-4.76, 4.41, 34.72], [1.38, 9.54, 34.69], [4.05, 8.21, 34.69], [-2.38, 2.82, 34.52], [-7.45, 5.35, 34.52], [-1.54, 10.9, 33.08], [2.74, 6.26, 33.08], [0.61, 7.34, 33.08], [-4.46, 11.72, 33.08], [0.91, 9.04, 33.08], [-7.47, 5.34, 31.65], [-2.38, 2.83, 31.67], [4.04, 8.19, 31.46], [1.36, 9.56, 31.47], [-4.74, 4.47, 31.54], [2.59, 8.65, 30.72], [-3.9, 9.5, 30.71], [-1.21, 8.22, 30.71], [-3.52, 11.18, 30.55], [-0.12, 9.54, 30.6], [1.7, 6.62, 29.32], [-0.4, 10.52, 29.18], [-2.51, 11.45, 29.16], [-3.31, 3.3, 29.29], [-6.46, 4.79, 29.23], [-0.33, 9.77, 27.69], [-3.15, 11.12, 27.64], [-1.21, 8.39, 27.52], [-3.97, 9.66, 27.47], [-4.64, 4.05, 27.11], [-2.7, 8.52, 47.16], [-5.72, 5.42, 46.35], [-3.38, 4.24, 46.36], [-5.8, 7.05, 46.33], [-2.03, 5.17, 46.33], [-0.44, 2.54, 44.67], [-2.45, 6.18, 45.02], [-4.74, 7.33, 45.02], [-1.27, 7.46, 44.93], [-4.42, 9.03, 44.93], [-2.22, 5.36, 43.47], [-5.53, 7.0, 43.47], [-3.29, 4.0, 43.32], [-5.97, 5.34, 43.32], [0.5, 4.45, 43.31], [-2.68, 8.57, 42.65], [-0.74, 5.36, 42.59], [1.97, 4.0, 42.59], [-0.27, 7.02, 42.43], [-5.37, 9.56, 42.43], [-3.64, 6.7, 40.98], [0.65, 2.07, 40.98], [-1.48, 3.15, 40.98], [-6.56, 7.52, 40.98], [-1.19, 4.84, 40.98], [-5.35, 9.55, 39.54], [-0.29, 7.02, 39.54], [1.96, 4.01, 39.37], [-0.72, 5.35, 39.37], [-2.66, 8.61, 39.34], [0.49, 4.41, 38.67], [-5.96, 5.35, 38.64], [-3.29, 4.01, 38.64], [-5.53, 7.02, 38.47], [-2.21, 5.35, 38.47], [-0.49, 2.51, 37.03], [-2.5, 6.26, 37.03], [-4.63, 7.34, 37.03], [-1.31, 7.52, 37.03], [-4.34, 9.04, 37.03], [-2.21, 5.35, 35.59], [-5.53, 7.02, 35.59], [-3.29, 4.01, 35.41], [-5.96, 5.35, 35.42], [0.48, 4.41, 35.39], [-2.66, 8.61, 34.72], [-0.72, 5.35, 34.69], [1.95, 4.01, 34.69], [-0.29, 7.02, 34.52], [-5.36, 9.55, 34.52], [-3.64, 6.7, 33.08], [0.65, 2.07, 33.08], [-1.48, 3.15, 33.08], [-6.56, 7.52, 33.08], [-1.19, 4.84, 33.08], [-5.4, 9.56, 31.61], [-0.27, 7.03, 31.62], [1.93, 4.01, 31.46], [-0.74, 5.38, 31.45], [-2.69, 8.6, 31.44], [0.46, 4.43, 30.72], [-5.96, 5.36, 30.81], [-3.28, 4.06, 30.82], [-5.59, 7.03, 30.53], [-2.23, 5.42, 30.57], [-0.51, 2.46, 29.27], [-2.55, 6.3, 29.06], [-4.74, 7.32, 29.02], [-1.37, 7.58, 29.08], [-4.41, 9.01, 29.08], [-2.3, 5.43, 27.62], [-5.67, 6.82, 27.61], [-3.03, 3.91, 27.69], [-5.53, 5.19, 27.88], [-2.75, 8.64, 26.63]], "largest_force_eV_per_A": 0.022}, "notes_on_the_results": {"warnings": ["SrSi₆N₈'s bare levels, and so the dipole, are those of its partly filled plane, and may be far from a real surface's. So may the line-up, where the crystals hardly bond.", "The joined cell has rearranged, moving an atom of O in BaZrO₃ by 2.2 Å, and another search could end elsewhere.", "The crystals have begun to react or mix, and the values include that. These atoms have lost at least half of their shortest bonds to their own crystal, and are bonded to the other: 2 O of BaZrO₃ (from Zr to Si)."]}, "run_times": ["structure search with the learned potential PET-MAD and D3 (275 atoms): 909 s on 16 vCPUs (AMD EPYC).", "r²SCAN+rVV10 potentials and edges of a bulk crystal in our DFT code, 2 runs (5 to 15 atoms): 5 to 15 s each on 16 vCPUs (AMD EPYC, Intel Xeon).", "HSE06 band edges of a bulk crystal in our DFT code, 2 runs (5 to 15 atoms): 5 to 12 s each on 16 vCPUs (AMD EPYC).", "r²SCAN+rVV10 relaxation of a slab in our DFT code, 5 runs (125 to 275 atoms): 49 to 1,656 s each on 16 vCPUs (AMD EPYC, Intel Xeon).", "r²SCAN+rVV10 single point of a slab in our DFT code, 5 runs (125 to 275 atoms): 40 to 215 s each on 16 vCPUs (AMD EPYC, Intel Xeon)."]}